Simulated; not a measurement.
{"interface": "coincidence interface of Al3Sc(111) with N-terminated TiN(111)", "series": ["Clean interfaces of Al3Sc(111) with liners and caps", "Clean interfaces of conductors with N-terminated TiN(111)"], "method": "Plane-wave PAW r²SCAN in our DFT code, at 0 K, with a smooth cutoff centred on 510 eV. The cell is a superlattice of 156 atoms and 87 Å², with no vacuum. The wire, Al3Sc, has its own lattice, and its partner is strained to fit. The atoms and the period were relaxed with 3×3 k-points in the plane and 0.25 eV of Gaussian smearing. The works are from single points with 4×4 k-points and 0.2 eV, extrapolated to no smearing, each with a search for lower electronic states, magnetic ones included. The superlattice's k-points are staggered along z on purpose, for which our DFT code can warn of an asymmetric mesh. A parted cell has 13 Å of vacuum and a dipole correction, and was shaken and relaxed, with the atoms at the superlattice's second interface held. No reconstruction of a bare face was searched for. r²SCAN+rVV10, PBEsol and RPBE are single points on those structures, scaled to their own volumes of Al3Sc.", "search": "The learned potentials PET-MAD-XS and PET-MAD proposed forms of a slab, in three independent searches. They made 96 relaxations and 176 short anneals, over translations of one crystal and over the number of Al3Sc formula units at the interface. DFT's low forms then had 4 anneals of 20 ps on another learned potential. The orientation and the partner's termination were chosen, and not searched. The interface was kept sharp, so mixing and reaction weren't tried. The wire's termination was chosen too, and it kept its formula, though a real interface may be richer in one of its elements. r²SCAN relaxed 5 of the forms. The lowest (on the finer mesh, where several were close), or a more symmetric one within 0.03 eV of it, was closed into the superlattice, whose second interface is as cut. That was relaxed again when shaken. Nothing there was over 0.05 eV lower.", "known_errors": "On the same structures of nine interfaces with small repeats and no magnetic metal, two of them with compound wires, VASP's r²SCAN (with rVV10 for one), on other k-points, gave works of separation within 0.05 J/m², and within 1.4%, of our DFT code's. In 12 interfaces with elemental wires that were drawn at random, and in five on SiO2, further anneals of twice the length, from another seed, found no form over 0.05 eV lower. No conductor's thickness was tested. A real liner is often amorphous, off its formula, oxidised or mixed with the wire, and a small cell has no widely spaced misfit dislocations.", "lab_check": "This sort missed its lab check, of works of adhesion. Differences between pairs were off by 1.35 J/m², or 143% of their measured size. Ours was the weakest of the one to three interfaces that we calculated for a pair. Those are at 0 K, and their bare faces can be far more reactive than real ones, while most measurements were made hot.", "doubts": ["The partner is strained by up to 3.4%, which a thick film wouldn't be.", "Some of these results are doubtful; see the notes after them."], "works": {"about": "The work of adhesion parts the two materials, and leaves a perfect face of Al3Sc. It's also the work of separation. The last work parts the wire itself, and leaves its 12 nearest atoms in the cell on the partner, in the nearest minimum.", "work_of_adhesion_J_m2": {"r²SCAN": 4.72, "r²SCAN+rVV10": 5.27, "PBEsol": 5.29, "RPBE": 3.75}, "work_of_parting_within_the_wire_J_m2": {"r²SCAN": 2.67, "r²SCAN+rVV10": 3.04, "PBEsol": 2.75, "RPBE": 2.2}, "weaker_cut_by_the_works_of_separation_and_of_parting": {"within the wire": ["r²SCAN", "r²SCAN+rVV10", "PBEsol", "RPBE"]}}, "r²SCAN": {"surface_cells_of_wire_and_partner": [1, 4], "angle_between_their_shortest_lattice_vectors_deg": 0.0, "wire_strain_percent": 0, "partner_principal_strains_percent": [-3.4, -3.4], "wire_thickness_A": 13.0, "partner_thickness_A": 8.8, "wire_atoms_in_a_full_layer": 12, "wire_atoms_added_at_the_interface": 0, "wires_outer_layers": [{"atoms": 12, "spacing_from_the_partners_first_layer_A": 1.15}], "pairs_across_the_interface": {"Al-N": {"shortest_A": 1.98, "within_2.3_A": {"pairs_per_nm2": 31.1, "mean_A": 1.98}}, "Al-Ti": {"shortest_A": 2.95, "within_3.37_A": {"pairs_per_nm2": 31.1, "mean_A": 2.96}}, "Sc-N": {"shortest_A": 2.16, "within_2.89_A": {"pairs_per_nm2": 10.4, "mean_A": 2.16}}, "Sc-Ti": {"shortest_A": 3.1, "within_3.96_A": {"pairs_per_nm2": 10.4, "mean_A": 3.1}}}, "layers": {"the wire's first layer": {"Al": {"atoms": 9, "range_of_heights_A": 0.0}, "Sc": {"atoms": 3, "range_of_heights_A": 0.0}}, "the partner's first layer": {"N": {"atoms": 12, "range_of_heights_A": 0.14}}, "the wire's middle": {"Al": {"atoms": 18}, "Sc": {"atoms": 6}}, "the partner's middle": {"N": {"atoms": 24}, "Ti": {"atoms": 12}}}, "work_functions_of_the_bare_faces_eV": {"wire": 4.38, "partner, as strained": 7.35}, "with_more_or_fewer_of_the_wires_atoms": {"about": "These are on the relaxations' mesh, with atoms taken from or given to bulk Al3Sc. The search's slabs have only about 8 Å of the wire, with a free face, and could slide and rebuild.", "lowest_slab_found_by_atoms_added_eV": {"-4": 4.3, "0": 0.0, "+4": 7.29}}}, "structure": {"about": "The superlattice's repeat, relaxed in r²SCAN, in Å. The interface is at z = 10.92, with the wire below it, and x is the wire's [10-1].", "cell": [[5.779, 0.0, 0.0], [-2.89, 5.005, 0.0], [2.89, -1.668, 21.847]], "atoms": ["Sc 4.328 0.840 0.823", "Al -0.017 3.348 0.840", "Al 1.438 0.828 0.840", "Al 2.893 3.348 0.840", "Sc -1.451 4.176 3.192", "Al 2.888 1.671 3.210", "Al 1.438 4.183 3.210", "Al -0.012 1.671 3.210", "Al 5.767 0.009 5.564", "Al 4.328 2.502 5.564", "Al 2.888 0.009 5.564", "Sc 1.438 2.508 5.582", "Al 0.004 3.336 7.934", "Al 1.438 0.852 7.934", "Al 2.873 3.336 7.934", "Sc 4.328 0.840 7.951", "Sc -1.451 4.176 10.209", "Al 2.928 1.648 10.398", "Al 4.328 -0.777 10.398", "Al 5.728 1.648 10.398", "N 1.438 2.508 11.391", "N 2.913 0.023 11.532", "N 4.328 2.473 11.532", "N 5.742 0.023 11.532", "Ti -0.014 3.347 12.832", "Ti 1.438 0.831 12.832", "Ti 2.890 3.347 12.832", "Ti 4.328 0.840 12.865", "N 7.218 -0.828 14.053", "N 2.877 1.678 14.066", "N 5.779 1.678 14.066", "N 4.328 -0.836 14.066", "Ti 4.328 2.508 15.311", "Ti 2.883 0.006 15.311", "Ti 1.438 2.508 15.311", "Ti 5.773 0.006 15.311", "N 2.877 3.339 16.555", "N 1.438 0.847 16.555", "N 0.000 3.339 16.555", "N 4.328 0.840 16.568", "Ti 7.218 -0.828 17.757", "Ti 2.890 1.670 17.790", "Ti 4.328 -0.820 17.790", "Ti 5.765 1.670 17.790", "N 5.803 -0.012 19.089", "N 2.853 -0.012 19.089", "N 4.328 2.543 19.089", "N 1.438 2.508 19.230", "Al -0.051 3.368 20.223", "Al 1.438 0.788 20.223", "Al 2.928 3.368 20.223", "Sc 4.328 0.840 20.412"]}, "notes_on_the_results": {"doubts": ["At this strain the bare N-terminated face is metastable. "]}, "run_times": ["search for the interface's forms with the learned potentials PET-MAD-XS and PET-MAD, 3 runs (132 atoms): 709 to 1,399 s each on 16 vCPUs (AMD EPYC).", "r²SCAN relaxation of a bulk crystal, in our DFT code, 2 runs (4 to 8 atoms): 8 to 11 s each on 8 vCPUs (AMD EPYC).", "r²SCAN relaxation, in our DFT code, 4 runs (128 to 156 atoms): 56 to 137 s each on 16 vCPUs (AMD EPYC).", "r²SCAN relaxation, in our DFT code, 6 runs (132 to 156 atoms): 11 to 18 s each on one H200.", "anneals by molecular dynamics, and relaxations with a learned potential, and not DFT (132 atoms): 382 s on one shared H100.", "search for the second interface's translation with the learned potential PET-MAD (156 atoms): 41 s on 8 vCPUs (AMD EPYC).", "r²SCAN single point, in our DFT code, 2 runs (156 atoms): 32 to 36 s each on one H200.", "r²SCAN+rVV10 relaxation of a bulk crystal, in our DFT code (4 atoms): 12 s on 8 vCPUs (AMD EPYC).", "r²SCAN+rVV10 single point, in our DFT code, 3 runs (156 atoms): 32 to 49 s each on one H200.", "PBEsol relaxation of a bulk crystal, in our DFT code (4 atoms): 10 s on 8 vCPUs (AMD EPYC).", "PBEsol single point, in our DFT code, 3 runs (156 atoms): 19 to 21 s each on one H200.", "RPBE relaxation of a bulk crystal, in our DFT code (4 atoms): 9 s on 8 vCPUs (AMD EPYC).", "RPBE single point, in our DFT code, 3 runs (156 atoms): 24 to 27 s each on one H200.", "r²SCAN single point, in our DFT code (156 atoms): 36 s on one H100."]}